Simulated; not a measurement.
{"material": "C2/m CuAl(10-1) on F-43m AlP(100)", "family": "metals on semiconductors and insulators", "design": {"substrate": "AlP", "film": "CuAl", "fit": 1}, "method": "One abrupt interface between two stoichiometric slabs in vacuum, at 0 K, with the film strained to the substrate. Indices are on the axes of each space group's standard setting. Each crystal was relaxed beforehand in r²SCAN+rVV10 in VASP. The learned potential PET-MAD ranked its faces and endings, and with D3 chose the arrangement, and but for magnetic metals and some other magnets set the film's thinning and inner displacements and each slab's far face, which DFT holds as they are. r²SCAN+rVV10 in our DFT code (PAW, 480 eV, dipole correction) relaxed up to 6 Å on each side of the interface, and the same atoms of each slab alone, for up to three pairs of endings. The values are those of the pair with the highest work of separation less the cost of its two cuts, which is the potential's less what the bare slabs gain in DFT. Band edges are those of the unstrained bulk crystals in HSE06, plus any spin–orbit shift from r²SCAN in VASP, lined up by the atoms' potentials in each slab's middle, and followed to the interface along any field there.", "check_against_measurements": {"summary": "The barriers were compared with published measurements on 249 pairs, whatever face was measured and with a pair's two barriers related by its measured gap, and were 0.45 eV off for electrons and 0.53 for holes (root mean square), with the largest misses on wide gaps. Their differences between two substrates under one metal beat predicting none, though for electrons only narrowly without the gaps of over 5 eV, but those between two metals on one substrate didn't: they were 0.44 eV off against 0.38, though 70% of those measured at 0.2 eV or more had the right sign. The works were compared with those of 62 pairs, mostly from liquid drops on ceramics or glass and then raised by 28% (the median by which the solid metals' calculated surface energies exceed their liquids' measured surface tensions), and were 0.76 J/m² too high on average, most of all on nitrides, SiC and diamond, and their differences were worse than predicting none (1.04 against 0.54 J/m²). The dipole is unchecked. Where two metals' barriers were calculated to differ by 0.65 eV or more, the measured difference was typically a third of that, so a ranking of metals is the calculation's, and may not hold in real contacts. The 25 electron barriers that were calculated at 0.6 eV or less, with 1.5 eV or more for holes, were 0.5 eV too low on average. About a fifth of the library was added after this comparison: most of its magnets, ordered alloys and semimetals, every crystal of over 24 atoms, and those with Pr, Nd or a noble gas. Eleven electron barriers with those metals, seven of them Cr's, were then 0.77 eV off, or 0.43 without Cr on BN, which was 2.2 eV too low. Three more were stopped unfinished.", "properties": {"electron barrier": {"bar": "missed, with an error in a change of substrate of 0.63 eV, against a bar of 0.40 and 1.31 for predicting no change", "least_change_taken_as_resolved": "0.65 eV"}, "hole barrier": {"bar": "missed, with an error in a change of substrate of 0.80 eV, against a bar of 0.40 and 1.71 for predicting no change", "least_change_taken_as_resolved": "0.8 eV"}}, "failed": {"a barrier's change between two metals on one substrate": "an error of 0.44 eV, against a bar of 0.40 and 0.38 for predicting no change", "work of separation": "an error in a change of 1.04 J/m², against a bar of 0.45 and 0.54 for predicting no change"}}, "known_limit": "Against measurements of liquid metals on crystals with a gap, this method's works of separation did worse than predicting no change. They are those of ideal, clean faces, and can be many times the measured ones, above all on diamond, SiC and nitrides. Our DFT code often warns that a k-mesh, which is shifted off Γ, lacks the crystal's symmetry. For 107 bulk crystals with that warning, the HSE06 gaps were within 0.1 eV of VASP's. Its effect on the slabs is untested.", "warnings": ["Nothing tests how far the two crystals would react in time, or whether this interface could be grown. Other faces, endings or oxygen contents can give very different values."], "caution": "Some of these results are doubtful; see the notes after them.", "substrate": {"formula": "AlP", "space_group": "F-43m", "lattice_lengths_A": [5.464, 5.464, 5.464], "face": "(100)", "cells_in_the_ending": 2, "outer_planes_before_relaxing": "Al, P₂ at 1.4 Å, Al₂ at 2.7 Å", "on_the_relaxed_bare_face": "each element's outermost atom lies at a depth of 0.0 Å for Al and 0.0 Å for P", "hse06_gap_eV": 2.27, "r2scan_rvv10_gap_without_spin_orbit_coupling_eV": 1.86, "spin_orbit_coupling_included": false, "bare_ionisation_energy_eV": 6.11, "bare_electron_affinity_eV": 3.85}, "film": {"formula": "CuAl", "space_group": "C2/m", "lattice_lengths_A": [11.932, 4.062, 6.834], "face": "(10-1)", "cells_in_the_ending": 1, "outer_planes_before_relaxing": "CuAl, Al at 0.5 Å, Cu₃Al at 1.3 Å, Al at 2.1 Å", "on_the_relaxed_bare_face": "each element's outermost atom lies at a depth of 0.0 Å for Al and 0.3 Å for Cu", "note": "The lattice lengths are the unstrained crystal's, and the bare levels the strained film's.", "bare_work_function_eV": 4.51}, "fit": "3 cells of CuAl(10-1) on 8 of AlP(100), with [111] along [001], in 119.4 Å² and 232 atoms; the film is strained by +4.3% and −4.1% in the plane and +0.5% along its normal", "values": {"electron_barrier_eV": 0.68, "hole_barrier_eV": 1.58, "work_of_separation_J_per_m2": 1.77, "shortest_distance_across_A": 2.29, "interface_dipole_eV": -0.02}, "standard_errors": {}, "definitions": {"electron_barrier_eV": "The substrate's conduction edge less the Fermi level.", "hole_barrier_eV": "The Fermi level less the substrate's valence edge.", "work_of_separation_J_per_m2": "The energy to part the interface into two relaxed slabs, with the film still strained.", "shortest_distance_across_A": "The shortest distance between an atom of the substrate and one of the film.", "interface_dipole_eV": "How far joining raises the film's levels against the substrate's, from where a common vacuum level puts them."}, "search": ["the learned potential PET-MAD, with D3's dispersion, relaxed 96 placings of 6 pairs of endings, and has a work of separation of 1.87 J/m² for this one", "AlP(100) is made neutral by a partly filled outer plane, and ends, before relaxing and in 2 cells of its face, in Al, P₂ at 1.4 Å, Al₂ at 2.7 Å", "CuAl ends, before relaxing and in one cell of its face, in CuAl, Al at 0.5 Å, Cu₃Al at 1.3 Å, Al at 2.1 Å"], "other_endings": ["in the same DFT with CuAl ending in Cu, Al at 0.3 Å, Cu₃Al at 1.1 Å, Al at 1.9 Å, which ranks 0.16 J/m² behind: electron barrier 0.81 eV, hole barrier 1.46 eV, dipole −0.30 eV and work of separation 1.61 J/m², with a bare work function of 4.36 eV for CuAl and Cu–P nearest across (its joined cell's furthest atom, of Al, moved 0.99 Å; less sure, for a rearranged bare slab)", "in the same DFT with CuAl ending in Al, CuAl at 0.9 Å, Al at 1.3 Å, Cu₃Al at 2.1 Å, which ranks 0.17 J/m² behind: electron barrier 0.63 eV, hole barrier 1.64 eV, dipole +0.03 eV and work of separation 1.60 J/m², with a bare work function of 4.51 eV for CuAl and Cu–P nearest across (its joined cell's furthest atom, of Al, moved 1.91 Å; less sure, for a rearranged joined cell and a rearranged bare slab)"], "bonding": "shortest distance across 2.29 Å (Cu–P, the film's atom first); contacts within 1.17 times their covalent radii and 0.7 Å of both atoms' shortest: Cu–P 3.3 per nm² at 2.29–2.54 Å, Cu–Al 8.4 per nm² at 2.38–2.84 Å, Al–P 5.9 per nm² at 2.40–2.63 Å, Al–Al 3.3 per nm² at 2.65–2.75 Å", "structure": {"cell_A": [[-7.727, -7.727, 0.0], [3.863, -11.59, 0.0], [0.0, 0.0, 44.8]], "symbols": "Al P P Al Al P P Al Al P P Al Al P P Al Al P P Al Al P P Al Al P P Al Al P P Al Al P P Al Al P P Al Al P P Al Al P P Al Al P P Al Al P P Al Al P P Al Al P P Al Al P P Al Al P P Al Al P P Al Al P P Al Al P P Al Al P P Al Al P P Al Al P P Al Al P P Al Al P P Al Al P P Al Al P P Al Al Cu Al Cu Cu Al Cu Al Cu Al Al Cu Al Cu Cu Al Cu Al Cu Al Al Cu Al Cu Cu Al Cu Al Cu Al Al Cu Al Cu Cu Al Cu Al Cu Al Al Cu Al Cu Cu Al Cu Al Cu Al Al Cu Al Cu Cu Al Cu Al Cu Al Al Cu Al Cu Cu Al Cu Al Cu Al Al Cu Al Cu Cu Al Cu Al Cu Al Al Cu Al Cu Cu Al Cu Al Cu Al Al Cu Al Cu Cu Al Cu Al Cu Al Al Cu Al Cu Cu Al Cu Al Cu Al Al Cu Al Cu Cu Al Cu Al Cu Al", "substrate_atoms": 112, "positions_from_the_learned_potential_A": [[-1.93, -9.66, 6.85], [-5.79, -7.97, 6.82], [-1.93, -7.47, 6.82], [-3.86, -11.59, 8.23], [-3.86, -7.73, 8.23], [-3.88, -5.8, 9.62], [-3.85, -9.66, 9.62], [-5.79, -5.79, 11.0], [-5.8, -9.66, 10.97], [-5.8, -7.73, 12.35], [-1.93, -7.73, 12.35], [-7.73, -7.73, 13.72], [-3.86, -7.73, 13.72], [-3.86, -5.8, 15.08], [-3.86, -9.66, 15.08], [-1.93, -9.66, 16.45], [-5.8, -9.66, 16.45], [-5.8, -7.73, 17.82], [-1.93, -7.73, 17.82], [-7.71, -7.75, 19.17], [-3.87, -7.7, 19.16], [-3.89, -5.77, 20.56], [-3.89, -9.65, 20.5], [-5.75, -5.79, 22.03], [-5.77, -9.69, 21.93], [-5.72, -7.79, 23.37], [-1.89, -7.62, 23.18], [-3.65, -8.27, 24.56], [-5.79, -13.52, 6.85], [-1.93, -4.11, 6.82], [-5.79, -11.34, 6.82], [0.0, -7.73, 8.23], [-0.0, -3.87, 8.23], [-0.02, -1.93, 9.62], [0.02, -5.8, 9.62], [-1.93, -1.93, 11.0], [-1.93, -5.8, 10.97], [-1.93, -3.86, 12.35], [-5.8, -11.59, 12.35], [-3.86, -3.86, 13.72], [0.0, -3.86, 13.72], [0.0, -1.93, 15.08], [0.0, -5.8, 15.08], [1.93, -5.8, 16.45], [-1.93, -5.8, 16.45], [-1.93, -3.86, 17.82], [-5.8, -11.59, 17.82], [-0.01, -15.44, 19.16], [0.01, -3.86, 19.16], [0.03, -1.95, 20.55], [-0.01, -5.78, 20.56], [1.87, -13.49, 21.77], [-1.96, -5.64, 21.86], [-2.06, -3.71, 23.25], [-5.76, -11.68, 23.32], [-0.02, -3.01, 24.2], [-1.93, -1.93, 6.85], [-1.93, -11.84, 6.82], [1.93, -11.34, 6.82], [-3.86, -3.86, 8.23], [-0.0, -11.59, 8.23], [-0.02, -9.66, 9.62], [0.02, -13.52, 9.62], [-1.93, -9.66, 11.0], [-1.93, -13.52, 10.97], [-1.93, -11.59, 12.35], [1.93, -11.59, 12.35], [-3.86, -11.59, 13.72], [-0.0, -11.59, 13.72], [-0.0, -9.66, 15.08], [0.0, -13.52, 15.08], [-1.93, -1.93, 16.45], [-1.93, -13.52, 16.45], [-1.93, -11.59, 17.82], [1.93, -11.59, 17.82], [-3.86, -11.61, 19.17], [-0.01, -11.56, 19.15], [0.04, -9.66, 20.57], [-0.07, -13.48, 20.48], [-1.96, -9.7, 21.84], [-1.96, -13.49, 21.88], [-2.2, -11.57, 23.25], [1.99, -11.68, 23.24], [-0.15, -11.3, 24.29], [-5.79, -5.79, 6.85], [1.93, -7.97, 6.82], [-1.93, -15.2, 6.82], [-7.73, -7.73, 8.23], [-3.86, -15.46, 8.23], [-3.88, -13.52, 9.62], [-3.85, -17.39, 9.62], [-5.79, -13.52, 11.0], [1.93, -9.66, 10.97], [1.93, -7.73, 12.35], [-1.93, -15.45, 12.35], [-0.0, -7.73, 13.72], [-3.86, -15.45, 13.72], [-3.86, -13.52, 15.08], [-3.86, -17.39, 15.08], [-1.93, -17.39, 16.45], [1.93, -9.66, 16.45], [1.93, -7.73, 17.82], [-1.93, -15.45, 17.82], [0.0, -7.73, 19.18], [-3.86, -15.48, 19.18], [-3.9, -13.55, 20.53], [-3.76, -17.42, 20.56], [1.91, -5.85, 21.92], [2.04, -9.75, 21.88], [2.03, -7.86, 23.25], [-1.81, -15.37, 23.33], [-3.73, -14.91, 24.54], [-2.5, -9.0, 37.98], [-3.6, -13.83, 37.71], [1.77, -7.12, 37.22], [-5.43, -12.45, 36.81], [-0.02, -5.67, 36.62], [-3.23, -11.5, 36.95], [-2.36, -6.66, 36.65], [-1.86, -4.24, 35.99], [-4.24, -5.27, 35.55], [-5.23, -10.2, 35.31], [1.35, -5.05, 34.61], [-1.12, -6.11, 34.42], [-3.54, -7.16, 34.14], [-2.93, -4.68, 33.42], [-3.96, -9.53, 33.27], [-0.74, -3.74, 33.36], [-6.3, -10.5, 33.14], [-4.44, -11.91, 32.49], [0.88, -5.24, 32.19], [-1.5, -6.26, 31.99], [-3.88, -5.06, 31.22], [-3.69, -13.8, 31.02], [1.63, -7.14, 30.72], [-5.5, -12.36, 30.08], [-0.11, -5.66, 29.96], [-3.31, -11.42, 29.85], [-2.43, -6.7, 29.82], [-1.89, -4.19, 29.17], [-4.28, -5.29, 28.87], [-5.39, -10.08, 28.56], [1.24, -4.93, 27.87], [-1.15, -6.1, 27.75], [-3.53, -7.13, 27.28], [-3.01, -4.76, 26.68], [-3.95, -9.6, 26.49], [-0.82, -3.79, 26.61], [-6.37, -10.47, 26.4], [-3.98, -11.67, 25.04], [0.89, -5.07, 25.32], [-1.42, -6.14, 25.24], [-1.21, -12.86, 37.98], [-2.32, -17.69, 37.71], [3.06, -10.98, 37.22], [-4.14, -16.31, 36.81], [1.26, -9.53, 36.62], [-1.94, -15.36, 36.95], [-1.07, -10.52, 36.65], [-0.57, -8.1, 35.99], [-2.96, -9.13, 35.55], [-3.94, -14.06, 35.31], [2.63, -8.92, 34.61], [0.17, -9.97, 34.42], [-2.25, -11.02, 34.14], [-1.64, -8.54, 33.42], [-2.67, -13.39, 33.27], [0.54, -7.6, 33.36], [-5.01, -14.37, 33.14], [-3.15, -15.77, 32.49], [2.16, -9.11, 32.19], [-0.22, -10.12, 31.99], [-2.59, -8.93, 31.22], [-2.4, -17.67, 31.02], [2.91, -11.0, 30.72], [-4.27, -16.26, 29.82], [1.14, -9.54, 30.03], [-2.09, -15.31, 29.85], [-1.14, -10.52, 29.81], [-0.52, -8.15, 29.02], [-2.97, -9.12, 28.76], [-4.08, -13.75, 28.63], [2.1, -9.51, 27.88], [0.22, -9.99, 26.3], [-1.98, -10.92, 27.18], [-1.61, -8.43, 26.63], [-2.68, -13.33, 26.47], [0.64, -7.34, 26.61], [-4.95, -13.93, 26.38], [-3.46, -15.81, 27.11], [2.35, -8.75, 25.55], [-0.0, -8.55, 24.34], [-3.79, -5.13, 37.98], [-4.89, -9.96, 37.71], [0.48, -3.25, 37.22], [-6.72, -8.58, 36.81], [-1.31, -1.8, 36.62], [-4.52, -7.63, 36.95], [0.21, -14.38, 36.65], [0.72, -11.96, 35.99], [-1.67, -12.99, 35.55], [-2.65, -17.92, 35.31], [0.06, -1.19, 34.61], [1.46, -13.83, 34.42], [-0.96, -14.89, 34.14], [-0.35, -12.41, 33.42], [-5.25, -5.66, 33.27], [1.83, -11.46, 33.36], [-3.73, -18.23, 33.14], [-5.72, -8.05, 32.49], [-0.41, -1.38, 32.19], [1.07, -13.99, 31.99], [-1.31, -12.79, 31.22], [-4.97, -9.94, 31.02], [0.34, -3.27, 30.72], [-6.82, -8.57, 30.04], [-1.45, -1.77, 29.92], [-4.62, -7.62, 29.9], [0.1, -14.35, 29.75], [0.73, -11.81, 28.83], [-1.61, -12.85, 28.73], [-2.81, -18.02, 28.63], [-0.16, -1.17, 27.8], [1.47, -13.84, 27.57], [-0.92, -14.85, 27.38], [-0.32, -12.65, 26.36], [-5.34, -5.61, 26.62], [1.91, -11.79, 25.98], [-3.81, -18.19, 26.46], [-5.84, -8.06, 26.02], [0.01, -0.5, 24.48], [0.02, -14.83, 24.84]], "relaxed_positions_A": [[-1.93, -9.66, 6.85], [-5.79, -7.97, 6.82], [-1.93, -7.47, 6.82], [-3.86, -11.59, 8.23], [-3.86, -7.73, 8.23], [-3.88, -5.8, 9.62], [-3.85, -9.66, 9.62], [-5.79, -5.79, 11.0], [-5.8, -9.66, 10.97], [-5.8, -7.73, 12.35], [-1.93, -7.73, 12.35], [-7.73, -7.73, 13.72], [-3.86, -7.73, 13.72], [-3.86, -5.8, 15.08], [-3.86, -9.66, 15.08], [-1.93, -9.66, 16.45], [-5.8, -9.66, 16.45], [-5.8, -7.73, 17.82], [-1.93, -7.73, 17.82], [-7.7, -7.74, 19.19], [-3.87, -7.7, 19.18], [-3.89, -5.77, 20.56], [-3.9, -9.65, 20.5], [-5.74, -5.78, 22.05], [-5.75, -9.69, 21.97], [-5.68, -7.77, 23.39], [-1.89, -7.65, 23.15], [-3.61, -8.24, 24.62], [-5.79, -13.52, 6.85], [-1.93, -4.11, 6.82], [-5.79, -11.34, 6.82], [0.0, -7.73, 8.23], [-0.0, -3.87, 8.23], [-0.02, -1.93, 9.62], [0.02, -5.8, 9.62], [-1.93, -1.93, 11.0], [-1.93, -5.8, 10.97], [-1.93, -3.86, 12.35], [-5.8, -11.59, 12.35], [-3.86, -3.86, 13.72], [0.0, -3.86, 13.72], [0.0, -1.93, 15.08], [0.0, -5.8, 15.08], [1.93, -5.8, 16.45], [-1.93, -5.8, 16.45], [-1.93, -3.86, 17.82], [-5.8, -11.59, 17.82], [-0.02, -15.44, 19.17], [0.01, -3.86, 19.18], [0.03, -1.94, 20.56], [-0.01, -5.78, 20.57], [1.86, -13.5, 21.77], [-1.97, -5.63, 21.89], [-2.07, -3.69, 23.28], [-5.75, -11.67, 23.35], [-0.02, -3.01, 24.25], [-1.93, -1.93, 6.85], [-1.93, -11.84, 6.82], [1.93, -11.34, 6.82], [-3.86, -3.86, 8.23], [-0.0, -11.59, 8.23], [-0.02, -9.66, 9.62], [0.02, -13.52, 9.62], [-1.93, -9.66, 11.0], [-1.93, -13.52, 10.97], [-1.93, -11.59, 12.35], [1.93, -11.59, 12.35], [-3.86, -11.59, 13.72], [0.0, -11.59, 13.72], [0.0, -9.66, 15.08], [0.0, -13.52, 15.08], [-1.93, -1.93, 16.45], [-1.93, -13.52, 16.45], [-1.93, -11.59, 17.82], [1.93, -11.59, 17.82], [-3.87, -11.62, 19.18], [-0.01, -11.56, 19.15], [0.03, -9.66, 20.57], [-0.08, -13.49, 20.48], [-1.97, -9.71, 21.83], [-1.97, -13.49, 21.91], [-2.21, -11.56, 23.26], [1.96, -11.68, 23.21], [-0.15, -11.4, 24.31], [-5.79, -5.79, 6.85], [1.93, -7.97, 6.82], [-1.93, -15.2, 6.82], [-7.73, -7.73, 8.23], [-3.86, -15.46, 8.23], [-3.88, -13.52, 9.62], [-3.85, -17.39, 9.62], [-5.79, -13.52, 11.0], [1.93, -9.66, 10.97], [1.93, -7.73, 12.35], [-1.93, -15.45, 12.35], [0.0, -7.73, 13.72], [-3.86, -15.45, 13.72], [-3.86, -13.52, 15.08], [-3.86, -17.39, 15.08], [-1.93, -17.39, 16.45], [1.93, -9.66, 16.45], [1.93, -7.73, 17.82], [-1.93, -15.45, 17.82], [-0.0, -7.72, 19.2], [-3.86, -15.48, 19.18], [-3.9, -13.56, 20.55], [-3.75, -17.41, 20.56], [1.91, -5.85, 21.95], [2.05, -9.75, 21.87], [2.02, -7.87, 23.25], [-1.8, -15.36, 23.37], [-3.74, -14.92, 24.56], [-2.49, -9.0, 38.07], [-3.59, -13.83, 37.8], [1.78, -7.12, 37.31], [-5.42, -12.45, 36.91], [-0.01, -5.67, 36.71], [-3.22, -11.5, 37.05], [-2.35, -6.66, 36.74], [-1.84, -4.24, 36.09], [-4.23, -5.27, 35.64], [-5.22, -10.2, 35.41], [1.36, -5.06, 34.7], [-1.1, -6.11, 34.51], [-3.52, -7.16, 34.24], [-2.91, -4.68, 33.51], [-3.95, -9.53, 33.36], [-0.73, -3.74, 33.45], [-6.29, -10.51, 33.23], [-4.42, -11.91, 32.59], [0.89, -5.25, 32.29], [-1.49, -6.26, 32.08], [-3.87, -5.07, 31.32], [-3.67, -13.81, 31.12], [1.64, -7.14, 30.82], [-5.5, -12.36, 30.14], [-0.1, -5.65, 30.04], [-3.3, -11.44, 29.94], [-2.4, -6.71, 29.89], [-1.88, -4.2, 29.23], [-4.26, -5.29, 28.94], [-5.39, -10.08, 28.63], [1.26, -4.94, 27.91], [-1.14, -6.11, 27.84], [-3.54, -7.13, 27.34], [-3.01, -4.77, 26.72], [-3.97, -9.59, 26.54], [-0.81, -3.8, 26.67], [-6.38, -10.46, 26.46], [-3.98, -11.67, 25.07], [0.89, -5.06, 25.36], [-1.38, -6.17, 25.34], [-1.2, -12.86, 38.07], [-2.3, -17.69, 37.8], [3.07, -10.98, 37.31], [-4.13, -16.31, 36.91], [1.28, -9.53, 36.71], [-1.93, -15.36, 37.05], [-1.06, -10.52, 36.74], [-0.56, -8.1, 36.09], [-2.94, -9.13, 35.64], [-3.93, -14.06, 35.41], [2.65, -8.92, 34.7], [0.18, -9.97, 34.51], [-2.24, -11.03, 34.24], [-1.63, -8.55, 33.51], [-2.66, -13.39, 33.36], [0.56, -7.6, 33.45], [-5.0, -14.37, 33.23], [-3.14, -15.78, 32.59], [2.18, -9.11, 32.29], [-0.2, -10.13, 32.08], [-2.58, -8.93, 31.32], [-2.39, -17.67, 31.12], [2.93, -11.0, 30.82], [-4.28, -16.25, 29.86], [1.15, -9.55, 30.1], [-2.09, -15.31, 29.93], [-1.13, -10.53, 29.9], [-0.53, -8.19, 29.05], [-2.98, -9.13, 28.82], [-4.08, -13.77, 28.69], [2.08, -9.55, 27.92], [0.21, -10.01, 26.29], [-1.98, -10.92, 27.25], [-1.64, -8.44, 26.65], [-2.67, -13.32, 26.54], [0.64, -7.37, 26.68], [-4.95, -13.93, 26.41], [-3.46, -15.81, 27.13], [2.35, -8.75, 25.59], [-0.01, -8.49, 24.39], [-3.78, -5.14, 38.07], [-4.88, -9.97, 37.8], [0.49, -3.26, 37.31], [-6.71, -8.59, 36.91], [-1.3, -1.81, 36.71], [-4.5, -7.64, 37.05], [0.23, -14.39, 36.74], [0.73, -11.97, 36.09], [-1.66, -13.0, 35.64], [-2.64, -17.93, 35.41], [0.07, -1.19, 34.7], [1.47, -13.84, 34.51], [-0.95, -14.89, 34.24], [-0.34, -12.41, 33.51], [-5.23, -5.67, 33.36], [1.84, -11.47, 33.45], [-3.71, -18.23, 33.23], [-5.71, -8.05, 32.59], [-0.4, -1.38, 32.29], [1.08, -13.99, 32.08], [-1.29, -12.79, 31.32], [-4.96, -9.94, 31.12], [0.35, -3.28, 30.82], [-6.82, -8.57, 30.11], [-1.45, -1.79, 30.0], [-4.61, -7.62, 29.98], [0.12, -14.36, 29.84], [0.72, -11.81, 28.87], [-1.6, -12.85, 28.8], [-2.82, -18.01, 28.7], [-0.16, -1.14, 27.88], [1.48, -13.85, 27.64], [-0.91, -14.85, 27.45], [-0.3, -12.63, 26.42], [-5.35, -5.62, 26.69], [1.94, -11.77, 26.06], [-3.81, -18.21, 26.52], [-5.86, -8.05, 26.0], [-0.02, -0.44, 24.45], [0.01, -14.75, 24.89]], "largest_force_eV_per_A": 0.016}, "notes_on_the_results": {"warnings": ["AlP's bare levels, and so the dipole, are those of its partly filled plane, and may be far from a real surface's. So may the line-up, where the crystals hardly bond.", "The joined cell has rearranged, moving an atom of Al in CuAl by 1.8 Å, and another search could end elsewhere.", "The crystals have begun to react or mix, and the values include that. These atoms have lost at least half of their shortest bonds to their own crystal, and are bonded to the other: 1 Cu of CuAl (from Al to P).", "Alone, the slab of AlP has rearranged, moving an atom of Al by 1.3 Å. Its bare levels are that slab's, and the work is measured against it."]}, "run_times": ["structure search with the learned potential PET-MAD and D3 (232 atoms): 1,146 s on 16 vCPUs (AMD EPYC).", "r²SCAN+rVV10 potentials and edges of a bulk crystal in our DFT code (2 atoms): 12 s on 16 vCPUs (AMD EPYC).", "HSE06 band edges of a bulk crystal in our DFT code (2 atoms): 4 s on 16 vCPUs (AMD EPYC).", "r²SCAN+rVV10 relaxation of a slab in our DFT code, 7 runs (112 to 232 atoms): 84 to 763 s each on 16 vCPUs (AMD EPYC).", "r²SCAN+rVV10 single point of a slab in our DFT code, 3 runs (232 atoms): 312 to 601 s each on 60 vCPUs (AMD EPYC, Intel Xeon).", "r²SCAN+rVV10 single point of a slab in our DFT code, 4 runs (112 to 120 atoms): 92 to 314 s each on 16 vCPUs (AMD EPYC)."]}